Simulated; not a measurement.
{"material": "P6₃/mmc AlTi₄N₃(0001) on P4₂/mmc PtS(110)", "family": "metals on semiconductors and insulators", "design": {"substrate": "PtS", "film": "AlTi4N3", "fit": 1}, "method": "One abrupt interface between two stoichiometric slabs in vacuum, at 0 K, with the film strained to the substrate. Indices are on the axes of each space group's standard setting. Each crystal was relaxed beforehand in r²SCAN+rVV10 in VASP. The learned potential PET-MAD ranked its faces and endings, and with D3 chose the arrangement, and but for magnetic metals and some other magnets set the film's thinning and inner displacements and each slab's far face, which DFT holds as they are. r²SCAN+rVV10 in our DFT code (PAW, 480 eV, dipole correction) relaxed up to 6 Å on each side of the interface, and the same atoms of each slab alone, for up to three pairs of endings. The values are those of the pair with the highest work of separation less the cost of its two cuts, which is the potential's less what the bare slabs gain in DFT. Band edges are those of the unstrained bulk crystals in HSE06, plus any spin–orbit shift from r²SCAN in VASP, lined up by the atoms' potentials in each slab's middle, and followed to the interface along any field there.", "check_against_measurements": {"summary": "The barriers were compared with published measurements on 249 pairs, whatever face was measured and with a pair's two barriers related by its measured gap, and were 0.45 eV off for electrons and 0.53 for holes (root mean square), with the largest misses on wide gaps. Their differences between two substrates under one metal beat predicting none, though for electrons only narrowly without the gaps of over 5 eV, but those between two metals on one substrate didn't: they were 0.44 eV off against 0.38, though 70% of those measured at 0.2 eV or more had the right sign. The works were compared with those of 62 pairs, mostly from liquid drops on ceramics or glass and then raised by 28% (the median by which the solid metals' calculated surface energies exceed their liquids' measured surface tensions), and were 0.76 J/m² too high on average, most of all on nitrides, SiC and diamond, and their differences were worse than predicting none (1.04 against 0.54 J/m²). The dipole is unchecked. Where two metals' barriers were calculated to differ by 0.65 eV or more, the measured difference was typically a third of that, so a ranking of metals is the calculation's, and may not hold in real contacts. The 25 electron barriers that were calculated at 0.6 eV or less, with 1.5 eV or more for holes, were 0.5 eV too low on average. About a fifth of the library was added after this comparison: most of its magnets, ordered alloys and semimetals, every crystal of over 24 atoms, and those with Pr, Nd or a noble gas. Eleven electron barriers with those metals, seven of them Cr's, were then 0.77 eV off, or 0.43 without Cr on BN, which was 2.2 eV too low. Three more were stopped unfinished.", "properties": {"electron barrier": {"bar": "missed, with an error in a change of substrate of 0.63 eV, against a bar of 0.40 and 1.31 for predicting no change", "least_change_taken_as_resolved": "0.65 eV"}, "hole barrier": {"bar": "missed, with an error in a change of substrate of 0.80 eV, against a bar of 0.40 and 1.71 for predicting no change", "least_change_taken_as_resolved": "0.8 eV"}}, "failed": {"a barrier's change between two metals on one substrate": "an error of 0.44 eV, against a bar of 0.40 and 0.38 for predicting no change", "work of separation": "an error in a change of 1.04 J/m², against a bar of 0.45 and 0.54 for predicting no change"}}, "known_limit": "Against measurements of liquid metals on crystals with a gap, this method's works of separation did worse than predicting no change. They are those of ideal, clean faces, and can be many times the measured ones, above all on diamond, SiC and nitrides.", "warnings": ["Nothing tests how far the two crystals would react in time, or whether this interface could be grown. Other faces, endings or oxygen contents can give very different values."], "caution": "Some of these results are doubtful; see the notes after them.", "substrate": {"formula": "PtS", "space_group": "P4_2/mmc", "lattice_lengths_A": [3.476, 3.476, 6.121], "face": "(110)", "cells_in_the_ending": 1, "outer_planes_before_relaxing": "Pt, S₂ at 1.2 Å, Pt₂ at 2.5 Å (the cut goes through a plane of Pt₂, and leaves it partly filled, with Pt)", "on_the_relaxed_bare_face": "each element's outermost atom lies at a depth of 0.0 Å for Pt and 0.0 Å for S", "hse06_gap_eV": 1.57, "r2scan_rvv10_gap_without_spin_orbit_coupling_eV": 0.8, "spin_orbit_coupling_included": true, "bare_ionisation_energy_eV": 6.25, "bare_electron_affinity_eV": 4.68}, "film": {"formula": "AlTi4N3", "space_group": "P6_3/mmc", "lattice_lengths_A": [2.978, 2.978, 23.392], "face": "(0001)", "cells_in_the_ending": 1, "outer_planes_before_relaxing": "Ti, N at 1.2 Å, Ti at 2.4 Å", "on_the_relaxed_bare_face": "each element's outermost atom lies at a depth of 0.0 Å for Ti, 1.1 Å for N and 9.5 Å for Al", "note": "The lattice lengths are the unstrained crystal's, and the bare levels the strained film's.", "bare_work_function_eV": 4.91}, "fit": "4 cells of AlTi₄N₃(0001) on 1 of PtS(110), with [1-100] along [1-10], in 30.1 Å² and 68 atoms; the film is strained by +2.8% and −4.7% in the plane and +0.8% along its normal", "values": {"electron_barrier_eV": 0.49, "hole_barrier_eV": 1.08, "work_of_separation_J_per_m2": 3.7, "shortest_distance_across_A": 2.44, "interface_dipole_eV": -0.26}, "standard_errors": {"electron_barrier_eV": 0.2, "hole_barrier_eV": 0.2, "interface_dipole_eV": 0.2}, "definitions": {"electron_barrier_eV": "The substrate's conduction edge less the Fermi level.", "hole_barrier_eV": "The Fermi level less the substrate's valence edge.", "work_of_separation_J_per_m2": "The energy to part the interface into two relaxed slabs, with the film still strained.", "shortest_distance_across_A": "The shortest distance between an atom of the substrate and one of the film.", "interface_dipole_eV": "How far joining raises the film's levels against the substrate's, from where a common vacuum level puts them.", "standard_errors": "Rough allowances for tied endings, a field in a slab, charge in r²SCAN's bands or a semimetal's gap on the k-mesh. They aren't statistical, and leave out the method's own error."}, "search": ["the learned potential PET-MAD, with D3's dispersion, relaxed 32 placings of 2 pairs of endings, and has a work of separation of 4.45 J/m² for this one", "PtS ends, before relaxing and in one cell of its face, in Pt, S₂ at 1.2 Å, Pt₂ at 2.5 Å (the cut goes through a plane of Pt₂, and leaves it partly filled, with Pt)", "AlTi₄N₃ ends, before relaxing and in one cell of its face, in Ti, N at 1.2 Å, Ti at 2.4 Å"], "other_endings": [], "bonding": "shortest distance across 2.44 Å (Ti–Pt, the film's atom first); contacts within 1.17 times their covalent radii and 0.7 Å of both atoms' shortest: Ti–Pt 16.6 per nm² at 2.44–3.26 Å, Ti–S 19.9 per nm² at 2.47–2.63 Å", "structure": {"cell_A": [[4.916, 0.0, 0.0], [0.0, 6.121, 0.0], [0.0, 0.0, 44.8]], "symbols": "Pt S S Pt Pt S S Pt Pt S S Pt Pt S S Pt Pt S S Pt Pt S S Pt Pt S S Pt Pt S S Pt Pt S S Pt Al Ti N Ti N Ti N Ti Al Ti N Ti N Ti N Ti Al Ti N Ti N Ti N Ti Al Ti N Ti N Ti N Ti", "substrate_atoms": 36, "positions_from_the_learned_potential_A": [[3.3, 5.68, 6.79], [4.71, 1.29, 6.86], [0.18, 4.38, 6.87], [1.14, 6.05, 8.23], [3.75, 2.95, 8.12], [2.42, 1.51, 9.4], [2.51, 4.54, 9.42], [3.71, 6.11, 10.61], [1.25, 3.05, 10.65], [0.0, 1.53, 11.85], [0.0, 4.59, 11.85], [1.23, 0.0, 13.08], [3.69, 3.06, 13.08], [2.46, 1.53, 14.31], [2.46, 4.59, 14.31], [3.69, 0.0, 15.54], [1.23, 3.06, 15.54], [0.0, 1.53, 16.77], [0.0, 4.59, 16.77], [1.23, 0.0, 18.0], [3.69, 3.06, 18.0], [2.46, 1.53, 19.23], [2.46, 4.59, 19.23], [3.69, 0.0, 20.45], [1.23, 3.06, 20.45], [0.0, 1.53, 21.68], [0.0, 4.59, 21.68], [1.27, 0.0, 22.84], [3.77, 3.06, 23.0], [2.44, 1.51, 24.11], [2.45, 4.61, 24.11], [3.52, 0.0, 25.58], [1.05, 3.07, 25.15], [0.22, 1.43, 26.64], [0.26, 4.74, 26.64], [3.04, 3.02, 26.78], [4.35, 3.07, 38.01], [3.58, 1.54, 35.77], [0.32, 1.55, 34.61], [4.44, 3.08, 33.4], [3.64, 1.54, 32.15], [0.39, 1.53, 30.9], [4.49, 3.08, 29.69], [3.71, 1.52, 28.61], [4.35, 0.01, 38.01], [3.58, 4.6, 35.77], [0.32, 4.61, 34.61], [4.44, 0.02, 33.4], [3.64, 4.61, 32.15], [0.38, 4.62, 30.9], [4.54, 0.01, 29.68], [3.71, 4.62, 28.58], [1.9, 4.6, 38.01], [1.12, 3.07, 35.77], [2.78, 3.08, 34.61], [1.98, 4.61, 33.4], [1.18, 3.08, 32.16], [2.83, 3.08, 30.89], [2.02, 4.6, 29.67], [1.23, 3.08, 28.52], [1.9, 1.54, 38.01], [1.12, 0.01, 35.77], [2.78, 0.02, 34.61], [1.98, 1.55, 33.4], [1.18, 0.01, 32.16], [2.83, 0.01, 30.87], [2.02, 1.56, 29.68], [1.24, 0.02, 28.42]], "relaxed_positions_A": [[3.3, 5.68, 6.79], [4.71, 1.29, 6.86], [0.18, 4.38, 6.87], [1.14, 6.05, 8.23], [3.75, 2.95, 8.12], [2.42, 1.51, 9.4], [2.51, 4.54, 9.42], [3.71, 6.11, 10.61], [1.25, 3.05, 10.65], [0.0, 1.53, 11.85], [0.0, 4.59, 11.85], [1.23, 0.0, 13.08], [3.69, 3.06, 13.08], [2.46, 1.53, 14.31], [2.46, 4.59, 14.31], [3.69, 0.0, 15.54], [1.23, 3.06, 15.54], [0.0, 1.53, 16.77], [0.0, 4.59, 16.77], [1.23, 0.0, 18.0], [3.69, 3.06, 18.0], [2.46, 1.53, 19.23], [2.46, 4.59, 19.23], [3.69, 0.0, 20.45], [1.23, 3.06, 20.45], [0.0, 1.53, 21.68], [0.0, 4.59, 21.68], [1.27, 0.0, 22.85], [3.73, 3.06, 22.97], [2.45, 1.51, 24.13], [2.45, 4.61, 24.13], [3.62, -0.0, 25.5], [1.08, 3.06, 25.28], [0.17, 1.4, 26.69], [0.18, 4.73, 26.69], [3.18, 3.07, 26.82], [4.04, 3.06, 38.11], [3.27, 1.54, 35.88], [0.01, 1.54, 34.72], [4.13, 3.07, 33.51], [3.32, 1.54, 32.26], [0.07, 1.54, 31.0], [4.17, 3.07, 29.79], [3.36, 1.49, 28.67], [4.04, 0.0, 38.11], [3.27, 4.6, 35.88], [0.01, 4.6, 34.72], [4.13, 0.01, 33.51], [3.32, 4.6, 32.26], [0.07, 4.6, 31.0], [4.21, 0.01, 29.8], [3.36, 4.65, 28.67], [1.59, 4.6, 38.11], [0.82, 3.07, 35.88], [2.47, 3.07, 34.72], [1.67, 4.6, 33.51], [0.86, 3.07, 32.25], [2.52, 3.07, 30.96], [1.71, 4.58, 29.75], [0.85, 3.07, 28.53], [1.59, 1.53, 38.11], [0.82, 0.01, 35.88], [2.47, 0.01, 34.72], [1.67, 1.54, 33.51], [0.86, 0.01, 32.27], [2.49, 0.01, 31.0], [1.71, 1.56, 29.75], [0.93, 0.01, 28.59]], "largest_force_eV_per_A": 0.058}, "notes_on_the_results": {"warnings": ["PtS's bare levels, and so the dipole, are those of its partly filled plane, and may be far from a real surface's. So may the line-up, where the crystals hardly bond.", "The Fermi level has reached r²SCAN's own conduction band, whose carriers hold it back, so the barriers are less sure. The edges are read just behind the relaxed atoms.", "Alone, the slab of PtS has rearranged, moving an atom of Pt by 1.2 Å, much as in the joined cell. Its bare levels are that slab's, and the work is measured against it."]}, "run_times": ["structure search with the learned potential PET-MAD and D3 (68 atoms): 119 s on 16 vCPUs (AMD EPYC).", "r²SCAN+rVV10 potentials and edges of a bulk crystal in our DFT code (4 atoms): 8 s on 16 vCPUs (Intel Xeon).", "HSE06 band edges of a bulk crystal in our DFT code (4 atoms): 8 s on 16 vCPUs (Intel Xeon).", "r²SCAN+rVV10 relaxation of a slab in our DFT code, 3 runs (32 to 68 atoms): 57 to 565 s each on 16 vCPUs (Intel Xeon).", "r²SCAN+rVV10 single point of a slab in our DFT code, 3 runs (32 to 68 atoms): 26 to 143 s each on 16 vCPUs (AMD EPYC, Intel Xeon)."]}